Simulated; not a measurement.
{"material": "F-43m InSb(110) on F-43m ZnS(110)", "family": "junctions of semiconductors and insulators", "design": {"substrate": "ZnS", "film": "InSb", "fit": 1}, "method": "One abrupt interface between two stoichiometric slabs in vacuum, at 0 K, with the film strained to the substrate. Indices are on the axes of each space group's standard setting. Each crystal was relaxed beforehand in r²SCAN+rVV10 in VASP. The learned potential PET-MAD ranked its faces and endings, and with D3 chose the arrangement, and but for magnetic metals and some other magnets set the film's thinning and inner displacements and each slab's far face, which DFT holds as they are. r²SCAN+rVV10 in our DFT code (PAW, 480 eV, dipole correction) relaxed up to 6 Å on each side of the interface, and the same atoms of each slab alone, for up to three pairs of endings. The values are those of the pair with the highest work of separation less the cost of its two cuts, which is the potential's less what the bare slabs gain in DFT. Band edges are those of the unstrained bulk crystals in HSE06, plus any spin–orbit shift from r²SCAN in VASP, lined up by the atoms' potentials in each slab's middle, and followed to the interface along any field there.", "check_against_measurements": {"summary": "The valence offsets were compared with published measurements on 103 pairs, whatever face was measured, and the conduction offsets on 40, many of them derived from measured gaps. They were 0.91 and 0.93 eV off (root mean square). Half of the valence offsets were within 0.38 eV, but 19 missed by over 1 eV, and the worst by 3.9 eV. Sorted afterwards, those with a face that is said to be made neutral by a partly filled plane, or with a warning of a field, did no better than predicting no change, and those with a gap of over 6 eV were about 1.2 eV off. The work and the dipole are unchecked. About a fifth of the library was added after this comparison: most of its magnets, ordered alloys and semimetals, every crystal of over 24 atoms, and those with Pr, Nd or a noble gas.", "properties": {"valence offset": {"bar": "missed, with a mean error in a change of 0.92 eV, against a bar of 0.35 and 1.76 for predicting no change", "least_change_taken_as_resolved": "0.95 eV"}, "conduction offset": {"bar": "missed, with a mean error in a change of 0.70 eV, against a bar of 0.35 and 1.42 for predicting no change", "least_change_taken_as_resolved": "0.95 eV"}}}, "known_limit": "Our DFT code often warns that a k-mesh, which is shifted off Γ, lacks the crystal's symmetry. For 107 bulk crystals with that warning, the HSE06 gaps were within 0.1 eV of VASP's. Its effect on the slabs is untested.", "warnings": ["Nothing tests how far the two crystals would react in time, or whether this interface could be grown. Other faces, endings or oxygen contents can give very different values."], "caution": "Some of these results are doubtful; see the notes after them.", "substrate": {"formula": "ZnS", "space_group": "F-43m", "lattice_lengths_A": [5.37, 5.37, 5.37], "face": "(110)", "cells_in_the_ending": 1, "outer_planes_before_relaxing": "ZnS, ZnS at 1.9 Å", "on_the_relaxed_bare_face": "each element's outermost atom lies at a depth of 0.0 Å for S and 0.6 Å for Zn", "hse06_gap_eV": 3.4, "r2scan_rvv10_gap_without_spin_orbit_coupling_eV": 2.7, "spin_orbit_coupling_included": true, "bare_ionisation_energy_eV": 6.79, "bare_electron_affinity_eV": 3.39}, "film": {"formula": "InSb", "space_group": "F-43m", "lattice_lengths_A": [6.528, 6.528, 6.528], "face": "(110)", "cells_in_the_ending": 1, "outer_planes_before_relaxing": "InSb, InSb at 2.3 Å", "on_the_relaxed_bare_face": "each element's outermost atom lies at a depth of 0.0 Å for Sb and 0.8 Å for In", "note": "The lattice lengths are the unstrained crystal's, and the bare levels the strained film's.", "hse06_gap_eV": 0.09, "r2scan_rvv10_gap_without_spin_orbit_coupling_eV": 0.09, "spin_orbit_coupling_included": true, "bare_ionisation_energy_eV": 4.64, "bare_electron_affinity_eV": 4.55}, "fit": "2 cells of InSb(110) on 3 of ZnS(110), with [001] along [1-1-2], in 61.2 Å² and 100 atoms; the film is strained by +0.8% and +0.8% in the plane and −0.4% along its normal", "values": {"valence_offset_eV": 1.9, "conduction_offset_eV": -1.41, "work_of_separation_J_per_m2": 0.25, "shortest_distance_across_A": 2.57, "interface_dipole_eV": -0.25, "alignment": "straddling (type I), with the lower conduction edge in InSb and the higher valence edge in InSb"}, "standard_errors": {}, "definitions": {"valence_offset_eV": "The film's valence edge less the substrate's.", "conduction_offset_eV": "The film's conduction edge less the substrate's.", "work_of_separation_J_per_m2": "The energy to part the interface into two relaxed slabs, with the film still strained.", "shortest_distance_across_A": "The shortest distance between an atom of the substrate and one of the film.", "interface_dipole_eV": "How far joining raises the film's levels against the substrate's, from where a common vacuum level puts them."}, "search": ["the learned potential PET-MAD, with D3's dispersion, relaxed 32 placings, and has a work of separation of 0.26 J/m² for this one", "ZnS ends, before relaxing and in one cell of its face, in ZnS, ZnS at 1.9 Å", "InSb ends, before relaxing and in one cell of its face, in InSb, InSb at 2.3 Å"], "other_endings": [], "bonding": "shortest distance across 2.57 Å (Sb–Zn, the film's atom first); contacts within 1.17 times their covalent radii and 0.7 Å of both atoms' shortest: Sb–Zn 1.6 per nm² at 2.57 Å, In–S 1.6 per nm² at 2.59 Å, In–Zn 1.6 per nm² at 2.60 Å, Sb–S 1.6 per nm² at 2.66 Å", "structure": {"cell_A": [[3.798, 5.37, 0.0], [-7.595, 5.37, 0.0], [0.0, 0.0, 53.76]], "symbols": "Zn S Zn S Zn S Zn S Zn S Zn S Zn S Zn S Zn S Zn S Zn S Zn S Zn S Zn S Zn S Zn S Zn S Zn S Zn S Zn S Zn S Zn S Zn S Zn S Zn S Zn S Zn S Zn S Zn S Zn S In Sb In Sb In Sb In Sb In Sb In Sb In Sb In Sb In Sb In Sb In Sb In Sb In Sb In Sb In Sb In Sb In Sb In Sb In Sb In Sb", "substrate_atoms": 60, "positions_from_the_learned_potential_A": [[-1.9, 8.44, 7.3], [-3.8, 4.12, 6.73], [-3.8, 5.37, 8.67], [-1.9, 6.71, 8.77], [-1.9, 8.07, 10.68], [-3.8, 9.42, 10.63], [-3.8, 5.37, 12.55], [-1.9, 6.71, 12.55], [-1.9, 8.06, 14.45], [-3.8, 4.03, 14.45], [-3.8, 5.37, 16.35], [-1.9, 6.71, 16.35], [-1.9, 8.06, 18.25], [-3.8, 9.4, 18.25], [-3.81, 5.37, 20.11], [-1.92, 6.71, 20.16], [-1.96, 8.03, 22.08], [-3.78, 9.48, 22.1], [-3.91, 5.66, 23.47], [-1.85, 6.48, 23.87], [1.9, 3.07, 7.3], [-3.8, 9.49, 6.73], [-3.8, 10.74, 8.67], [-5.7, 6.71, 8.77], [1.9, 2.7, 10.68], [0.0, 4.05, 10.63], [-3.8, 10.74, 12.55], [-5.7, 6.71, 12.55], [1.9, 2.69, 14.45], [-3.8, 9.4, 14.45], [0.0, 0.0, 16.35], [-5.7, 6.71, 16.35], [-5.7, 8.06, 18.25], [0.0, 4.03, 18.25], [-7.58, 5.37, 20.15], [-5.68, 6.72, 20.15], [-5.65, 8.08, 22.04], [0.02, 3.99, 21.95], [-7.48, 5.49, 24.05], [-5.64, 6.91, 24.02], [-1.9, 3.07, 7.3], [-0.0, 4.12, 6.73], [0.0, 5.37, 8.67], [-1.9, 1.34, 8.77], [-1.9, 2.7, 10.68], [-3.8, 4.05, 10.63], [-0.0, 5.37, 12.55], [1.9, 6.71, 12.55], [-1.9, 2.69, 14.45], [-0.0, 4.03, 14.45], [-0.0, 5.37, 16.35], [1.9, 6.71, 16.35], [-1.9, 2.69, 18.25], [-3.8, 4.03, 18.25], [-0.0, 5.39, 20.11], [-1.9, 1.35, 20.18], [-1.9, 2.72, 22.09], [-3.85, 3.97, 22.0], [0.15, 5.17, 23.9], [-1.93, 1.46, 24.06], [-5.76, 6.11, 46.22], [-3.08, 5.87, 47.03], [-2.26, 7.02, 44.55], [-3.21, 9.7, 44.46], [-6.03, 5.72, 42.19], [-3.19, 5.71, 42.19], [-2.24, 7.06, 39.89], [-3.19, 9.74, 39.89], [-6.03, 5.72, 37.6], [-3.19, 5.71, 37.6], [-2.24, 7.06, 35.3], [-3.19, 9.74, 35.3], [-6.03, 5.72, 33.0], [-3.19, 5.71, 33.0], [-2.24, 7.06, 30.7], [-3.19, 9.74, 30.7], [-6.09, 5.63, 28.36], [-3.2, 5.84, 28.29], [-1.85, 7.44, 26.27], [-3.58, 9.61, 26.29], [-1.97, 3.42, 46.22], [0.72, 3.19, 47.03], [1.54, 4.33, 44.55], [0.58, 7.01, 44.46], [-2.24, 3.03, 42.19], [0.6, 3.03, 42.19], [1.56, 4.38, 39.89], [0.6, 7.05, 39.89], [-2.24, 3.03, 37.6], [0.6, 3.03, 37.6], [1.56, 4.38, 35.3], [0.6, 7.05, 35.3], [-2.24, 3.03, 33.0], [0.6, 3.03, 33.0], [1.56, 4.38, 30.7], [0.6, 7.05, 30.7], [-2.15, 3.26, 28.56], [0.6, 2.92, 28.53], [1.14, 3.84, 25.96], [0.91, 6.82, 26.55]], "relaxed_positions_A": [[-1.9, 8.44, 7.3], [-3.8, 4.12, 6.73], [-3.8, 5.37, 8.67], [-1.9, 6.71, 8.77], [-1.9, 8.07, 10.68], [-3.8, 9.42, 10.63], [-3.8, 5.37, 12.55], [-1.9, 6.71, 12.55], [-1.9, 8.06, 14.45], [-3.8, 4.03, 14.45], [-3.8, 5.37, 16.35], [-1.9, 6.71, 16.35], [-1.9, 8.06, 18.25], [-3.8, 9.4, 18.25], [-3.81, 5.37, 20.12], [-1.92, 6.72, 20.16], [-1.97, 8.03, 22.1], [-3.78, 9.48, 22.11], [-3.91, 5.65, 23.5], [-1.84, 6.48, 23.87], [1.9, 3.07, 7.3], [-3.8, 9.49, 6.73], [-3.8, 10.74, 8.67], [-5.7, 6.71, 8.77], [1.9, 2.7, 10.68], [0.0, 4.05, 10.63], [-3.8, 10.74, 12.55], [-5.7, 6.71, 12.55], [1.9, 2.69, 14.45], [-3.8, 9.4, 14.45], [0.0, 0.0, 16.35], [-5.7, 6.71, 16.35], [-5.7, 8.06, 18.25], [0.0, 4.03, 18.25], [-7.58, 5.37, 20.16], [-5.68, 6.72, 20.14], [-5.66, 8.09, 22.05], [0.01, 3.98, 21.92], [-7.47, 5.5, 24.04], [-5.64, 6.92, 24.02], [-1.9, 3.07, 7.3], [-0.0, 4.12, 6.73], [0.0, 5.37, 8.67], [-1.9, 1.34, 8.77], [-1.9, 2.7, 10.68], [-3.8, 4.05, 10.63], [0.0, 5.37, 12.55], [1.9, 6.71, 12.55], [-1.9, 2.69, 14.45], [0.0, 4.03, 14.45], [0.0, 5.37, 16.35], [1.9, 6.71, 16.35], [-1.9, 2.69, 18.25], [-3.8, 4.03, 18.25], [-0.01, 5.41, 20.11], [-1.9, 1.36, 20.18], [-1.91, 2.71, 22.1], [-3.85, 3.97, 22.01], [0.15, 5.12, 23.89], [-1.94, 1.45, 24.08], [-5.73, 6.14, 46.22], [-3.04, 5.9, 47.04], [-2.22, 7.05, 44.55], [-3.18, 9.73, 44.47], [-6.0, 5.75, 42.2], [-3.15, 5.74, 42.2], [-2.2, 7.09, 39.9], [-3.15, 9.77, 39.9], [-6.0, 5.75, 37.6], [-3.15, 5.74, 37.6], [-2.2, 7.09, 35.3], [-3.15, 9.77, 35.3], [-6.0, 5.75, 33.01], [-3.15, 5.74, 33.01], [-2.2, 7.09, 30.71], [-3.15, 9.77, 30.71], [-6.09, 5.66, 28.34], [-3.2, 5.86, 28.32], [-1.86, 7.43, 26.28], [-3.59, 9.61, 26.28], [-1.93, 3.46, 46.22], [0.75, 3.22, 47.04], [1.58, 4.37, 44.55], [0.62, 7.04, 44.47], [-2.2, 3.06, 42.2], [0.64, 3.06, 42.2], [1.6, 4.41, 39.9], [0.64, 7.08, 39.9], [-2.2, 3.06, 37.6], [0.64, 3.06, 37.6], [1.6, 4.41, 35.3], [0.64, 7.08, 35.3], [-2.2, 3.06, 33.01], [0.64, 3.06, 33.01], [1.6, 4.41, 30.71], [0.64, 7.08, 30.71], [-2.13, 3.3, 28.56], [0.62, 2.96, 28.55], [1.11, 3.82, 25.93], [0.92, 6.84, 26.56]], "largest_force_eV_per_A": 0.046}, "notes_on_the_results": {"warnings": ["r²SCAN inverts InSb's bands, at least with spin–orbit coupling, so its shifts are those of its p and s levels at Γ, which were told apart once beforehand. Its edges are less sure for that."]}, "run_times": ["structure search with the learned potential PET-MAD and D3 (100 atoms): 153 s on 16 vCPUs (AMD EPYC).", "r²SCAN+rVV10 potentials and edges of a bulk crystal in our DFT code, 2 runs (2 atoms): 4 to 5 s each on 16 vCPUs (AMD EPYC).", "HSE06 band edges of a bulk crystal in our DFT code, 2 runs (2 atoms): 6 to 9 s each on 16 vCPUs (AMD EPYC, Intel Xeon).", "r²SCAN+rVV10 relaxation of a slab in our DFT code, 3 runs (40 to 100 atoms): 22 to 244 s each on 16 vCPUs (AMD EPYC, Intel Xeon).", "r²SCAN+rVV10 single point of a slab in our DFT code, 3 runs (40 to 100 atoms): 31 to 94 s each on 16 vCPUs (AMD EPYC, Intel Xeon)."]}